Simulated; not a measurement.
{"formula": "Nb8Au", "space_group": "I4/mmm", "property": "plasma frequency and Fermi velocity", "method": {"name": "r²SCAN", "program": "The DFT code and BoltzTraP2 26.3.1", "known_error": "In our tests on 28 metals, its plasma frequencies missed the measured ones by 13% in the median and were mostly too high, most of all in the magnets Fe and FeSn, at 1.7 and 2.6 times the measured."}, "notes": ["BoltzTraP2 interpolated the bands from 828 irreducible k-points. The sums over the Fermi surface are at 300 K, without spin–orbit coupling. The plasma frequency is Drude's, unscreened. All electrons are taken to have one mean free path λ, which isn't calculated. Correlations that make electrons heavier are left out."], "structure": {"cell": {"a": 9.737, "c": 3.404}, "sites": [["Nb", "8h", 0.3312, 0.3312, 0], ["Nb", "8i", 0.3315, 0, 0], ["Au", "2a", 0, 0, 0]], "relaxed_in": "r²SCAN", "starting_structure": "a guess, made by putting other elements into another crystal's structure, and relaxing or resizing it with learned potentials"}, "values": {"plasma_frequency_eV": 4.68, "rms_fermi_velocity_1e5_m_per_s": 4.37, "resistivity_times_mean_free_path_1e-16_ohm_m2": 10.3, "lowest_plasma_frequency_eV": 4.25, "highest_plasma_frequency_eV": 5.43, "resistivity_times_mean_free_path_along_best_axis_1e-16_ohm_m2": 7.69, "resistivity_times_mean_free_path_along_worst_axis_1e-16_ohm_m2": 12.5}, "ground_state": {"method": "r²SCAN", "program": "dft", "energy_above_hull_meV_per_atom": 3, "magnetic_order": "none"}, "notes_on_the_results": {"notes": ["The plasma frequency is 4.25 eV in the ab plane and 5.43 along c, with a root mean square of 4.68.", "The resistivity times λ is 12.5 × 10⁻¹⁶ Ω m² in the ab plane and 7.69 along c, with a harmonic mean of 10.3."]}, "run_times": {"this_property": ["r²SCAN single point with band energies (9 atoms, 375 k-points, bands at 78 k-points): 11 s on 4 vCPUs (AMD EPYC).", "r²SCAN single point with band energies, 6 runs (9 atoms, 375 k-points): from 8 s (bands at 320 k-points) to 14 s (bands at 828 k-points) on 16 vCPUs (AMD EPYC), summing to 60 s.", "BoltzTraP2, band interpolation and Boltzmann transport, 4 runs (9 atoms, 9 bands): from 3 s (78 irreducible k-points) to 9 s (828 irreducible k-points) on 4 vCPUs (AMD EPYC), summing to 19 s.", "Together these used 18 vCPU-minutes."]}}